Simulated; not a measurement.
{"film": "amorphous In–Zn oxide (In:Zn = 5:1)", "defect": "a doubly ionised oxygen vacancy", "series": "Oxygen vacancies in whole cells of amorphous In–Ga–Zn oxides, from film to film", "method": "Plane-wave PAW DFT in our DFT code, at the one k-point (¼, ¼, ¼) and at the film's own fixed lattice. r²SCAN found the structures, with the middle of a smooth cutoff at 330 eV in the searches and then at 540 eV. HSE06, DD-PBE0 and HISS are single points at those structures, at 510 eV. DD-PBE0 has 1/ε∞ = 0.244 of exact exchange, by the film's calculated ε∞, and HISS is a double range-separated hybrid. An even number of electrons was relaxed without spin, and then tested for a lower magnetic state in r²SCAN, but not in the hybrids. \"HSE06, relaxed\" has each structure converged again in HSE06. The search alone was at the k-point (½, ½, ½). A site is named by the metals about its O in the perfect film. A vacancy's site is the O's place that is left over when all O are matched to those by the least movement. The vacancy was relaxed at every O, and again with each near O halfway into it. Further starts came from a learned potential, which relaxed nine hard shakes at every O, and annealed the 16 lowest sites for 16 ps at up to 900 K. The neutral vacancy was relaxed at every O and about the lowest ionised forms, with metals drawn together, but had no anneal of its own, which may raise the level. A neutral form counts only if it keeps its electrons, though one that gives them to the conduction band may lie lower. A minimum or a hop wasn't kept if its atoms that move over 0.5 Å (16 or more, for a neutral form) form a chain across the cell, and so join their own images. A glass can relax for good when it's disturbed. So at low or limiting minima the defect was undone and the film relaxed, and any gain of over 0.05 eV was added back there, and at each minimum that is nearer to that film than to the first. That test can miss a gain, so a low site may still owe some of its depth to one. It can also find a gain that a form hadn't taken, which puts that form too high. A vacancy's O was put back in its own place and in other holes, 24 of them for the lowest sites. Hops between those minima were then tried in rounds, the likeliest to carry the flow first, by nudged elastic bands, and each saddle was converged and relaxed down both sides. It gets the lesser of their gains, and lies no lower than either. A converged elastic band also joins its own ends, at its top, and a low one that failed to was run longer, with twice the images. A band can step over a narrow saddle or a gain, or pass through a minimum or a hop that spans the cell, and so may join its ends too low. A minimum's chain across the cell was counted from the first film. But once the search had ended, up to two refused minima of charge +2 were tested further, if they lay over 0.05 eV under the lowest and had no chain as counted from a film that had relaxed for good. Each was kept if it stayed that low after more tests for a gain, and also after allowing for its change against plain vacancies in a cell four times as large. A gain that those tests found was also added back at any kept minimum that is nearer to its film than to every earlier one. The long-range barrier is the top of the lowest way that was found from a site to its own periodic image, over the cell's lowest site, without the zero-point energy. The diffusivity D is that of one defect in equilibrium on the whole periodic network, as the mean of three axes. The search aims at the lowest way in any direction, so D is often that of one channel, which repeats from cell to cell. Rates are from harmonic transition-state theory with quantum modes and no thermal expansion, times Skodje and Truhlar's tunnelling factor for a parabolic barrier. A prefactor is one saddle's rate divided by exp(−barrier/kT), so it includes the zero-point energy, which the barrier leaves out. Every method's rate has r²SCAN's prefactor, in which any other mode within 15 cm⁻¹ of zero counts as 15. The modes are the whole cell's, at the search's settings. A site's share of the time includes its vibrations' free energy, and a rate from the lowest site counts only for that site's share. Only the sites and saddles that matter most were converged at 540 eV, and have their own hybrids and modes. The rest keep the search's energies, moved as those moved on average, though a hybrid can reorder them by a few tenths of an eV. A linear fit of ours, of the hybrids' energies to interatomic distances, then picked any further minima of charge +2 that a hybrid might put under the lowest, and up to three of those were converged too. One was passed over if it lay in another relaxed film, or if its own or a neighbour's undoing showed a gain in r²SCAN, or by that fit one of over half its depth in a hybrid. No value is the fit's. It also picked saddles to converge, where their assumed heights made a hybrid's way across seem too low or too high. A step's free energy is never taken as lower than that of either end. Where unconverged minima more than halved D in that way, the weightiest were converged too. A missed hop would make D too low, and a missed deeper site too high. A real film also has rarer and deeper sites than one cell, and other defects that trap, so fewer defects should move more slowly there. A formation energy has the Fermi level at the same method's conduction edge, with the atoms at rest, counts O from ½O₂ and H from ½H₂, and has Kumagai and Oba's correction for a charge's images, as the mean over the cell's converged structures at that charge. The level is the Fermi level at which the lowest forms that were found at the two charges tie, wherever they lie in the cell. It's counted from that edge, so one in the gap is negative. D is the vacancy's, as the net flow of O that it carries, and not a tracer's. D at the edge is for the Fermi level at the conduction edge, if the ionised vacancy freely becomes the cell's lowest neutral one, which is assumed not to move. That one's hops would raise it, and a lower neutral form would lower it. It leaves out the charge +1, and the change in vibrations between those two. In, Ga and Zn count as bonded to O within 2.65, 2.35 and 2.5 Å, and to H within 2.45, 2.2 and 2.25. A bond to O is broken or made if it passes that by 0.15 Å on both sides.", "film's_making": "The film is modelled by 7 cubic, periodic and stoichiometric cells of 174 atoms, with no surface and no hydrogen of their own. A learned potential cooled each from a melt, at 30 K/ps from 1,900 to 700 K, at no pressure. Most compositions were cooled more slowly, but those like this one then tend to crystallise. 1 more of this film's cells was dropped for beginning to crystallise. r²SCAN relaxed the cells to zero pressure, though a cube keeps a shear stress of about 1 GPa, and aged them: it put a vacancy (neutral, and +2) or a proton at each O, or a hydride beside each metal atom, relaxed, undid that and relaxed again, and kept any form that was over 0.04 eV lower with no O–O or metal–metal bond. A wider search can still find lower ones. A sputtered or ALD film isn't made so, and its structure may differ.", "known_errors": "An ionised vacancy's change fills much of so small a cell, so one cell's figures are rough. In six cells of different compositions, r²SCAN's search went on with more starts at every O, about 65% more hops and a longer anneal at 1,000 K. That found a lower way across in three, by 0.10 to 0.32 eV, and moved the barrier by 0.13 eV (root mean square; 9%) and D at 300 °C by 0.9 of a decade. In 12 cells the lowest site and the two weightiest saddles were converged again in a cell eight times as large, in r²SCAN at the lower cutoff and with no new search. The heights of 19 saddles moved by 0.27 eV (root mean square; 19% of the mean barrier), and by up to 0.8, while 5 didn't converge. None of those cells was of lowered density. A minimum that is nearer to several relaxed films than to the first takes the greatest of their gains, which may be too much. At the search's own sites every method takes r²SCAN's gain, which the lowest has in about a third of the cells. Some of a site's depth in a hybrid may be a gain of the film's that r²SCAN lacks. The remaining tests were of single hops in such films. At the full cutoff and with opposite finite differences, 12 hops' r²SCAN prefactors moved by 0.08 of a decade (root mean square; 20%), but the harmonic approximation itself wasn't tested. At the same structures, 31 r²SCAN barriers differed in VASP by 0.05 eV (root mean square; 6%). Against the RPA at the same structures, 36 barriers of defects with H were on average 12% lower in r²SCAN, and 7 to 8% in HSE06 and DD-PBE0, while HISS's scattered by 12%. For 24 of bare vacancies, the root mean square difference was 5% in HSE06 and DD-PBE0, 10% in r²SCAN and 14% in HISS.", "lab_check": "We found no measured barrier or rate that is known to be this defect's, so these values are unchecked. Models of films' anneals and transistors' drift that were built on like calculations have missed their tests against measurements.", "cell": {"name": "cell 4", "atoms": "In60 Zn12 O102", "side_Å": 13.25, "film's_density_g/cm³": 6.63, "defects_per_cm³": "4e+20"}, "search": "736 relaxations and 630 tried hops gave 496 minima and 346 saddles that were kept. Of those, 7 sites and 10 tops were converged at 540 eV and kept, which in r²SCAN at 300 °C have 99% of the defect's time and 86% of the resistance. The main ones are given.", "lowest_sites": [{"site": "O 129 (In3)", "film's_change": {"furthest_move": "Zn by 2.40 Å", "move_over_0.5_Å": "2 Zn, 11 O and 1 In", "bonds_broken": "5 In–O and 4 Zn–O", "bonds_made": "7 In–O and 4 Zn–O"}, "over_the_lowest_eV": {"r²SCAN": 0.0, "HSE06": 0.11, "DD-PBE0": 0.1, "HISS": 0.57, "HSE06, relaxed": 0.11}, "share_of_the_defect's_time_in_r²SCAN": {"100 °C": "13%", "400 °C": "7%"}}, {"site": "O 129 (In3)", "film's_change": {"furthest_move": "Zn by 2.51 Å", "move_over_0.5_Å": "2 Zn, 12 O and 1 In", "bonds_broken": "5 In–O and 5 Zn–O", "bonds_made": "6 In–O and 5 Zn–O"}, "over_the_lowest_eV": {"r²SCAN": 0.04, "HSE06": 0.18, "DD-PBE0": 0.16, "HISS": 0.67, "HSE06, relaxed": 0.11}, "share_of_the_defect's_time_in_r²SCAN": {"100 °C": "77%", "400 °C": "74%"}}, {"site": "O 108 (In3Zn)", "film's_change": {"furthest_move": "O by 2.06 Å", "move_over_0.5_Å": "11 O, 9 In and 3 Zn", "bonds_broken": "13 In–O and 3 Zn–O", "bonds_made": "11 In–O and 1 Zn–O"}, "over_the_lowest_eV": {"r²SCAN": 0.14, "HSE06": 0.0, "DD-PBE0": 0.0, "HISS": 0.0, "HSE06, relaxed": 0.0}, "share_of_the_defect's_time_in_r²SCAN": {"100 °C": "0%", "400 °C": "0%"}}], "lowest_way_across_in_r²SCAN": {"steps": 6, "sites": "O 159 (In2Zn2), O 161 (In2Zn2), O 83 (In4), O 146 (In4), O 159 (In2Zn2)"}, "limiting_steps": [{"step": "the film rearranges about the defect", "top": "a saddle", "sites": ["In4"], "O_moves_Å": 0.71, "film's_change": {"furthest_move": "In by 1.11 Å", "move_over_0.5_Å": "1 In and 1 O", "bonds_broken": "3 In–O", "bonds_made": "4 In–O"}, "moving_O's_metals": "In at 2.06 Å (5 O), In at 2.09 Å (5 O), In at 2.31 Å (5 O)", "atoms_within_3.5_Å_of_the_moving_O_xyz": "O 0.00 0.00 0.00; In 0.45 2.00 0.14; In 0.18 -1.70 -1.20; In -1.70 0.11 1.56; O -2.78 -0.45 -0.29; O -0.44 1.86 2.11; In -1.97 0.77 -1.92; In 2.67 -0.65 1.00; O 1.99 -2.20 -0.19; O -1.52 2.55 -0.88; O 2.32 1.57 1.33; O -1.38 -1.18 -2.53; O -1.30 -1.77 2.32; O 2.19 0.66 -2.59", "imaginary_wavenumber_cm⁻¹": 80, "over_the_lowest_site_eV": {"r²SCAN": 1.35, "HSE06": 1.67, "DD-PBE0": 1.65, "HISS": 2.18, "HSE06, relaxed": 1.64}, "prefactor_from_r²SCAN's_lowest_site_THz": {"100 °C": 210.0, "200 °C": 200.0, "300 °C": 200.0, "400 °C": 200.0}, "share_of_the_network's_resistance_in_r²SCAN": {"100 °C": "48%", "400 °C": "25%"}}, {"step": "O moves into the vacancy", "top": "a saddle", "sites": ["In2Zn", "In4"], "O_moves_Å": 1.8, "film's_change": {"furthest_move": "O by 1.80 Å", "move_over_0.5_Å": "8 O, 1 Zn and 2 In", "bonds_broken": "7 In–O", "bonds_made": "9 In–O"}, "moving_O's_metals": "Zn at 1.86 Å (4 O), In at 2.08 Å (5 O), Zn at 2.25 Å (5 O)", "atoms_within_3.5_Å_of_the_moving_O_xyz": "O 0.00 0.00 0.00; Zn -0.66 -1.09 1.36; In -1.17 0.91 -1.46; Zn 1.88 0.44 1.16; O 0.16 2.63 -0.79; O 1.75 -0.21 -2.18; O 0.98 -0.60 2.64; In -0.48 -2.55 -1.39; O 0.06 -2.88 0.64; O -1.20 -0.97 -2.56; O 2.84 -1.29 0.52; In 2.14 2.18 -1.08; O -1.12 1.73 2.53; In -0.93 3.13 1.00", "imaginary_wavenumber_cm⁻¹": 75, "over_the_lowest_site_eV": {"r²SCAN": 1.45, "HSE06": 1.76, "DD-PBE0": 1.74, "HISS": 2.36, "HSE06, relaxed": 1.66}, "prefactor_from_r²SCAN's_lowest_site_THz": {"100 °C": 1500.0, "200 °C": 1400.0, "300 °C": 1300.0, "400 °C": 1300.0}, "share_of_the_network's_resistance_in_r²SCAN": {"100 °C": "14%", "400 °C": "34%"}}, {"step": "O moves into the vacancy", "top": "a saddle", "sites": ["In4", "In2Zn2"], "O_moves_Å": 1.98, "film's_change": {"furthest_move": "O by 1.98 Å", "move_over_0.5_Å": "1 O and 1 Zn", "bonds_broken": "1 In–O and 2 Zn–O", "bonds_made": "1 In–O and 1 Zn–O"}, "moving_O's_metals": "In at 1.99 Å (5 O), In at 1.99 Å (5 O)", "atoms_within_3.5_Å_of_the_moving_O_xyz": "O 0.00 0.00 0.00; In 0.92 0.72 -1.61; In -1.43 -0.57 1.26; O -0.23 1.17 2.44; O 1.88 2.08 -0.35; O -2.57 -1.41 -0.29; In 0.32 2.79 0.96; O 1.99 -0.97 -2.41; O -0.57 1.33 -3.04; Zn -1.66 -2.46 -1.59", "imaginary_wavenumber_cm⁻¹": 130, "over_the_lowest_site_eV": {"r²SCAN": 1.28, "HSE06": 1.31, "DD-PBE0": 1.3, "HISS": 1.59, "HSE06, relaxed": 1.31}, "prefactor_from_r²SCAN's_lowest_site_THz": {"100 °C": 26.0, "200 °C": 32.0, "300 °C": 36.0, "400 °C": 38.0}, "share_of_the_network's_resistance_in_r²SCAN": {"100 °C": "10%", "400 °C": "2%"}, "sets_the_barrier_in": ["r²SCAN", "HSE06", "DD-PBE0", "HSE06, relaxed"]}, {"step": "the film rearranges about the defect", "top": "a saddle", "sites": ["In2Zn2"], "O_moves_Å": 0.53, "film's_change": {"furthest_move": "O by 0.79 Å", "move_over_0.5_Å": "4 O, 1 Zn and 1 In", "bonds_broken": "4 In–O and 1 Zn–O", "bonds_made": "2 In–O and 1 Zn–O"}, "moving_O's_metals": "In at 2.12 Å (5 O), In at 2.18 Å (5 O), In at 2.19 Å (6 O)", "atoms_within_3.5_Å_of_the_moving_O_xyz": "O 0.00 0.00 0.00; In -0.79 0.55 -1.88; In -1.16 -1.84 0.16; In 1.71 0.59 1.22; Zn -0.82 2.37 1.01; Zn 1.66 -1.69 -1.32; O -1.82 -1.26 -1.74; O 0.63 -0.56 2.71; O -1.47 2.29 -0.79; O 2.62 -1.19 0.53; O 1.08 -0.43 -2.72; O 0.64 -2.92 -0.13; O -2.37 -1.02 1.71; O 0.89 2.52 1.71; O 2.71 1.73 -0.26", "imaginary_wavenumber_cm⁻¹": 42, "over_the_lowest_site_eV": {"r²SCAN": 1.12, "HSE06": 1.3, "DD-PBE0": 1.28, "HISS": 1.78, "HSE06, relaxed": 1.17}, "prefactor_from_r²SCAN's_lowest_site_THz": {"100 °C": 180.0, "200 °C": 190.0, "300 °C": 200.0, "400 °C": 200.0}, "share_of_the_network's_resistance_in_r²SCAN": {"100 °C": "0%", "400 °C": "0%"}, "sets_the_barrier_in": ["HISS"]}], "long-range_barrier_eV": {"r²SCAN": 1.28, "HSE06": 1.31, "DD-PBE0": 1.3, "HISS": 1.78, "HSE06, relaxed": 1.31}, "its_range_across_methods": {"eV": 0.5, "percent_of_their_mean": 36}, "that_barrier_plus_the_lowest_site's_formation_energy_eV": {"r²SCAN": 2.29, "HSE06": 2.24, "DD-PBE0": 2.81, "HISS": 3.37, "HSE06, relaxed": 2.32}, "plainly_relaxed_vacancies_over_the_lowest_site_in_r²SCAN_eV": {"least": 0.21, "median": 1.4}, "level_(+2/0)_between_the_lowest_forms,_from_the_conduction_edge_eV": {"r²SCAN": 0.8, "HSE06": 0.6, "DD-PBE0": 0.32, "HISS": 0.37, "HSE06, relaxed": 0.56}, "diffusivity": {"100 °C": {"log10_of_D_in_cm²/s": {"r²SCAN": -18.7, "HSE06": -18.1, "DD-PBE0": -18.1, "HISS": -23.1, "HSE06, relaxed": -18.5}, "range_in_decades": 5.0, "log10_of_D_at_the_edge": "the same"}, "200 °C": {"log10_of_D_in_cm²/s": {"r²SCAN": -15.0, "HSE06": -14.8, "DD-PBE0": -14.8, "HISS": -18.3, "HSE06, relaxed": -15.0}, "range_in_decades": 3.5, "log10_of_D_at_the_edge": "the same"}, "300 °C": {"log10_of_D_in_cm²/s": {"r²SCAN": -12.5, "HSE06": -12.6, "DD-PBE0": -12.6, "HISS": -15.1, "HSE06, relaxed": -12.8}, "range_in_decades": 2.6, "log10_of_D_at_the_edge": "the same"}, "400 °C": {"log10_of_D_in_cm²/s": {"r²SCAN": -10.8, "HSE06": -11.1, "DD-PBE0": -11.1, "HISS": -12.9, "HSE06, relaxed": -11.2}, "range_in_decades": 2.1, "log10_of_D_at_the_edge": "the same"}}, "Arrhenius_fit_of_D": {"activation_energy_eV": {"r²SCAN": 1.32, "HSE06": 1.17, "DD-PBE0": 1.17, "HISS": 1.71, "HSE06, relaxed": 1.21}, "log10_of_D0_in_cm²/s": {"r²SCAN": -0.9, "HSE06": -2.3, "DD-PBE0": -2.3, "HISS": -0.1, "HSE06, relaxed": -2.1}}, "notes": ["The defect was undone at 51 minima of charge +2, and gains of up to 1.17 eV were added back at 18 of all 496. Without that, r²SCAN's barrier in the search would be 2.06 eV and not 1.27.", "At 1 of these sites and saddles the modes failed, or didn't suit a minimum or a saddle, so the others' stand in.", "At 1 of the converged sites and tops the run in relaxed HSE06 failed or moved away, so the HSE06 single point stands in, plus the others' mean change on relaxing."], "run_times": ["rough r²SCAN relaxations of a search, in our DFT code (174 atoms): 33 s on 8 vCPUs (AMD EPYC).", "rough r²SCAN searches for saddles, from guesses or nudged elastic bands, with their descents, in our DFT code, 210 runs (173 atoms): 30 to 191 s each on one H200.", "rough r²SCAN relaxations of a search, in our DFT code, 171 runs (174 atoms): 8 to 39 s each on one H200.", "r²SCAN relaxation and single point, in our DFT code, 7 runs (173 atoms): 12 to 18 s each on one H200.", "single points in HSE06, DD-PBE0, HISS, with the search for lower states, in our DFT code, 17 runs (173 atoms): 38 to 61 s each on one H200.", "HSE06 relaxation and single point, in our DFT code, 7 runs (173 atoms): 24 to 33 s each on one H200.", "the whole cell's rough r²SCAN force constants, by finite differences, in our DFT code, 17 runs (173 atoms): 128 to 208 s each on one H200.", "r²SCAN saddle search and single point, in our DFT code, 10 runs (173 atoms): 13 to 25 s each on one H200.", "HSE06 saddle search and single point, in our DFT code, 9 runs (173 atoms): 30 to 80 s each on one H200.", "the molecule O₂ in each method, in our DFT code (2 atoms): 76 s on one H200."]}